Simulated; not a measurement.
{"formula": "FrEuI3", "space_group": "Cmcm", "property": "effective masses", "method": {"name": "r²SCAN+rVV10 without spin–orbit coupling or phonons, as the bare bands' conductivity masses, averaged over each edge's carriers at 300 K", "program": "The DFT code and BoltzTraP2 26.3.1"}, "notes": ["A carrier's mass is the harmonic mean over directions.", "The distance to the next band is the least at one k-point, among the states within 0.1 eV of the edge.", "A density-of-states mass is that of one band with both spins which would hold as many carriers.", "Spin–orbit coupling on its heavy atoms can change the masses markedly.", "The moments are held in their order, which a real crystal may have lost at 300 K. Another order, even of nearly the same energy, can halve or double a heavy mass.", "Values are capped at 50 mₑ. A heavier mass is only rough, and the interpolation's noise can make it far too light.", "r²SCAN+rVV10 puts europium's filled 4f states too high, so the holes here may be theirs where a real crystal's aren't.", "Coordinates of k are in the reciprocal axes of the conventional cell.", "The remaining notes are on the crystal's structure and ground state.", "Nearly all the compounds of Fr from which the hull is built are copies of like elements' compounds, so a missing competing phase is likelier than usual.", "r²SCAN can make the volume of a compound of divalent Eu 5% too small.", "r²SCAN puts europium's filled 4f states too high, so the real gap may be much wider than r²SCAN's.", "With spin–orbit coupling a gap in r²SCAN+rVV10 is usually too narrow, so it needn't be nearer the real one than the gap without.", "r²SCAN+rVV10 can choose the wrong magnetic order, or give one to a crystal that really has none."], "caution": "Some of these results are doubtful; see the notes after them.", "values": {"electron_mass_mₑ": 0.61, "electron_masses_by_direction_mₑ": {"along a": 0.32, "along b": 0.8, "along c": 2.1}, "electron_density_of_states_mass_mₑ": 0.49, "effective_density_of_conduction_states_at_300_K_per_cm3": 8.6e+18, "conduction_bottom_at": "zone-boundary point k = (0, 1, 0)", "distance_to_the_next_conduction_band_of_its_spin_eV": 0.02, "distance_to_the_conduction_bottom_of_the_other_spin_eV": 0.42, "hole_mass_mₑ": 40, "hole_masses_by_direction_mₑ": {"along a": 25, "along c": 30, "along b": "over 50"}, "hole_density_of_states_mass_mₑ": 22, "effective_density_of_valence_states_at_300_K_per_cm3": 2.5e+21, "valence_top_at": "Γ", "distance_to_the_next_valence_band_of_its_spin_eV": 0.0, "distance_to_the_valence_top_of_the_other_spin_eV": 2.68}, "structure": {"cell": {"a": 4.751, "b": 15.667, "c": 12.472}, "sites": [["Fr", "4c", 0, 0.2518, 0.25], ["Eu", "4a", 0, 0, 0], ["I", "4c", 0, 0.9515, 0.25], ["I", "8f", 0, 0.3624, 0.5413]], "relaxed_in": "r²SCAN+rVV10", "starting_structure": "a guess, made by putting other elements into another crystal's structure, with its cell estimated from like compounds, by learned potentials and a fit to DFT's volumes"}, "ground_state": {"method": "r²SCAN+rVV10", "program": "dft", "energy_above_hull_meV_per_atom": 0, "magnetic_order": "ferromagnetic", "kind_of_order_is_decided_in_this_method": false}, "notes_on_the_results": {"notes": ["The valence band comes within 0.02 eV of its top at the zone-boundary point k = (0, 1, 0) too.", "Holes, whose edge lies at Γ: 25.3 mₑ along a, 30.2 along c and 320 along b, with a harmonic mean of 39.6. Their band comes within 0.02 eV of that edge at the zone-boundary point k = (0, 1, 0), where the gap counts as direct. Their density-of-states mass, that of one band with both spins which would hold as many carriers as all their valleys do, is 21.7 mₑ. At the edge's own wavevector, the next band of its spin lies 0.01 eV lower. Among the states within 0.1 eV of the edge, that vertical distance falls to zero. The other spin's edge lies about 2.68 eV lower.", "The gap of these bands, 1.07 eV, is well under HSE06's, 3.15, so their edges may be other states than the real ones, or have other shapes.", "A check of the slopes at some points suggests that the interpolation makes the holes about 11% too heavy.", "The remaining notes are on the crystal's structure and ground state.", "The magnetic order is undecided, since the lowest states are too close to rank with confidence.", "The gap depends on the order: in r²SCAN+rVV10 and on the same k-points, another state, with opposed spins and no net moment, has a gap that is 0.08 eV wider."], "on_the_method": {"known_error": "We have no test on magnets or on bands as narrow as its holes', whose masses depend strongly on the functional, and whose real carriers often hop as small polarons."}}, "run_times": {"this_property": ["r²SCAN+rVV10 single point with band energies, 6 runs (10 atoms, 96 k-points, spin-polarised): from 58 s (bands at 101 k-points) to 4.2 min (bands at 320 k-points) on 16 vCPUs, summing to 14 min.", "BoltzTraP2, band interpolation and Boltzmann transport (10 atoms, 17 bands, 294 irreducible k-points): 15 s on 4 vCPUs (AMD EPYC).", "Together these used 3.9 vCPU-hours."]}}